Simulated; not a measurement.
{"material": "P4₂/mnm GeO₂(110) on P6₃/mmc WS₂(0001)", "family": "junctions of semiconductors and insulators", "design": {"substrate": "WS2", "film": "GeO2", "fit": 1}, "method": "One abrupt interface between two stoichiometric slabs in vacuum, at 0 K, with the film strained to the substrate. Each crystal was relaxed beforehand in r²SCAN+rVV10 in VASP. The learned potential PET-MAD ranked its faces and endings, and with D3 chose the arrangement, and but for a ferromagnet set the film's thinning and inner displacements and each slab's far face, which DFT holds as they are. r²SCAN+rVV10 in our DFT code (PAW, 480 eV, dipole correction) relaxed up to 6 Å on each side of the interface, and the same atoms of each slab alone, for up to three pairs of endings. The values are those of the pair with the highest work of separation less what its two cuts cost in the potential. Band edges are those of the unstrained bulk crystals in HSE06, plus any spin–orbit shift from r²SCAN in VASP, lined up by the atoms' potentials in each slab's middle, and followed to the interface along any field there.", "check_against_measurements": {"summary": "The valence offsets were compared with published measurements on 103 pairs, whatever face was measured, and the conduction offsets on 40, many of them derived from measured gaps. They were 0.91 and 0.93 eV off (root mean square). Half of the valence offsets were within 0.38 eV, but 19 missed by over 1 eV, and the worst by 3.9 eV. Sorted afterwards, those with a face that is said to be made neutral by a partly filled plane, or with a warning of a field, did no better than predicting no change, and those with a gap of over 6 eV were about 1.2 eV off. The work and the dipole are unchecked. About a fifth of the library was added after this comparison: most of its magnets, ordered alloys and semimetals, every crystal of over 24 atoms, and those with Pr, Nd or a noble gas.", "properties": {"valence offset": {"bar": "missed, with a mean error in a change of 0.92 eV, against a bar of 0.35 and 1.76 for predicting no change", "least_change_taken_as_resolved": "0.95 eV"}, "conduction offset": {"bar": "missed, with a mean error in a change of 0.70 eV, against a bar of 0.35 and 1.42 for predicting no change", "least_change_taken_as_resolved": "0.95 eV"}}}, "warnings": ["Nothing tests whether the two crystals would react, or whether this interface could be grown. Other faces, endings or oxygen contents can give very different values."], "caution": "Some of these results are doubtful; see the notes after them.", "substrate": {"formula": "WS2", "space_group": "P6_3/mmc", "lattice_lengths_A": [3.167, 3.167, 12.419], "face": "(0001)", "cells_in_the_ending": 1, "outer_planes_before_relaxing": "S, W at 1.6 Å", "hse06_gap_eV": 1.5, "spin_orbit_coupling_included": true, "bare_ionisation_energy_eV": 5.45, "bare_electron_affinity_eV": 3.95}, "film": {"formula": "GeO2", "space_group": "P4_2/mnm", "lattice_lengths_A": [4.4, 4.4, 2.875], "face": "(110)", "cells_in_the_ending": 1, "outer_planes_before_relaxing": "O, Ge₂O₂ at 1.2 Å, O at 2.4 Å", "hse06_gap_eV": 3.75, "spin_orbit_coupling_included": true, "bare_ionisation_energy_eV": 9.49, "bare_electron_affinity_eV": 5.74}, "fit": "2 cells of GeO₂(110) on 4 of WS₂(0001), with [001] along [1-100], in 34.8 Å² and 120 atoms; the film is strained by +1.8% and −4.6% in the plane and +1.8% along its normal", "values": {"valence_offset_eV": -3.99, "conduction_offset_eV": -1.74, "work_of_separation_J_per_m2": 0.34, "shortest_distance_across_A": 2.98, "interface_dipole_eV": 0.05, "alignment": "a broken gap (type III), with the lower conduction edge in GeO₂ and the higher valence edge in WS₂"}, "standard_errors": {"valence_offset_eV": 0.2, "conduction_offset_eV": 0.2}, "definitions": {"valence_offset_eV": "The film's valence edge less the substrate's.", "conduction_offset_eV": "The film's conduction edge less the substrate's.", "work_of_separation_J_per_m2": "The energy to part the interface into two relaxed slabs, with the film still strained.", "shortest_distance_across_A": "The shortest distance between an atom of the substrate and one of the film.", "interface_dipole_eV": "How far joining raises the film's levels against the substrate's, from where a common vacuum level puts them.", "standard_errors": "Rough allowances for tied endings, a field in a slab or charge in r²SCAN's bands. They aren't statistical, and leave out the method's own error."}, "search": ["the learned potential PET-MAD, with D3's dispersion, relaxed 32 placings, and has a work of separation of 0.43 J/m² for this one", "WS₂ ends, before relaxing and in one cell of its face, in S, W at 1.6 Å", "GeO₂ ends, before relaxing and in one cell of its face, in O, Ge₂O₂ at 1.2 Å, O at 2.4 Å"], "other_endings": [], "bonding": "shortest distance across 2.98 Å (O–S, the film's atom first); contacts within 1.17 times their covalent radii and 0.7 Å of both atoms' shortest: none", "structure": {"cell_A": [[0.0, 5.486, 0.0], [-6.335, 0.0, 0.0], [0.0, 0.0, 56.0]], "symbols": "S W S S W S S W S S W S S W S S W S S W S S W S S W S S W S S W S S W S S W S S W S S W S S W S O Ge Ge O O O O Ge Ge O O O O Ge Ge O O O O Ge Ge O O O O Ge Ge O O O O Ge Ge O O O O Ge Ge O O O O Ge Ge O O O O Ge Ge O O O O Ge Ge O O O O Ge Ge O O O O Ge Ge O O O", "substrate_atoms": 48, "positions_from_the_learned_potential_A": [[-1.58, 0.91, 6.74], [-3.17, 1.83, 8.3], [-1.58, 0.91, 9.86], [-3.17, 1.83, 12.91], [-1.58, 0.91, 14.47], [-3.17, 1.83, 16.04], [-1.58, 0.91, 19.12], [-3.17, 1.83, 20.68], [-1.58, 0.91, 22.24], [-3.16, 5.48, 25.25], [-1.58, 4.57, 26.81], [-3.16, 5.48, 28.36], [-3.17, 3.66, 6.74], [-4.75, 4.57, 8.3], [-3.17, 3.66, 9.86], [-4.75, 4.57, 12.91], [-3.17, 3.66, 14.47], [-4.75, 4.57, 16.04], [-3.17, 3.66, 19.12], [-4.75, 4.57, 20.68], [-3.17, 3.66, 22.24], [-4.75, 2.74, 25.25], [-3.17, 1.83, 26.81], [-4.75, 2.74, 28.36], [-4.75, 0.91, 6.74], [-0.0, 1.83, 8.3], [-4.75, 0.91, 9.86], [-6.33, 1.83, 12.91], [-4.75, 0.91, 14.47], [-6.33, 1.83, 16.04], [-4.75, 0.91, 19.12], [-6.33, 1.83, 20.68], [-4.75, 0.91, 22.24], [-6.33, 5.48, 25.25], [-4.74, 4.57, 26.81], [-6.32, 5.49, 28.38], [-6.33, 3.66, 6.74], [-1.58, 4.57, 8.3], [-6.33, 3.66, 9.86], [-1.58, 4.57, 12.91], [-0.0, 3.66, 14.47], [-1.58, 4.57, 16.04], [-0.0, 3.66, 19.12], [-1.58, 4.57, 20.68], [-0.0, 3.66, 22.24], [-1.58, 2.74, 25.25], [-6.33, 1.83, 26.81], [-1.58, 2.74, 28.38], [-0.83, 1.34, 49.26], [-3.99, 1.34, 47.85], [-0.83, 2.71, 48.15], [-5.16, 2.71, 48.14], [-2.82, 2.71, 48.14], [-0.82, 1.34, 46.79], [-4.0, 1.34, 46.03], [-0.83, 1.34, 44.9], [-3.99, 2.71, 44.78], [-2.07, 2.71, 44.83], [-5.92, 2.71, 44.83], [-3.99, 1.34, 43.6], [-0.83, 1.34, 42.89], [-3.99, 1.34, 41.66], [-0.83, 2.71, 41.66], [-5.22, 2.7, 41.66], [-2.77, 2.71, 41.66], [-0.83, 1.34, 40.43], [-3.99, 1.34, 39.72], [-0.83, 1.34, 38.49], [-3.99, 2.71, 38.49], [-2.05, 2.7, 38.49], [-5.93, 2.71, 38.49], [-3.99, 1.34, 37.26], [-0.83, 1.34, 36.55], [-4.0, 1.34, 35.29], [-0.83, 2.71, 35.38], [-5.24, 2.71, 35.31], [-2.75, 2.71, 35.32], [-0.83, 1.34, 34.12], [-4.0, 1.34, 33.36], [-0.83, 1.34, 32.32], [-4.0, 2.71, 32.04], [-2.0, 2.71, 32.02], [-6.0, 2.71, 32.0], [-4.0, 1.34, 30.9], [-0.83, 4.08, 49.26], [-3.99, 4.08, 47.85], [-0.83, 5.45, 48.15], [-5.16, 5.45, 48.14], [-2.82, 5.45, 48.14], [-0.82, 4.08, 46.79], [-4.0, 4.08, 46.03], [-0.83, 4.08, 44.9], [-3.99, 5.45, 44.78], [-2.07, 5.45, 44.83], [-5.92, 5.45, 44.83], [-3.99, 4.08, 43.6], [-0.83, 4.08, 42.89], [-3.99, 4.08, 41.66], [-0.83, 5.45, 41.66], [-5.22, 5.45, 41.66], [-2.77, 5.46, 41.66], [-0.83, 4.08, 40.43], [-3.99, 4.08, 39.72], [-0.83, 4.08, 38.49], [-3.99, 5.45, 38.49], [-2.05, 5.45, 38.49], [-5.93, 5.46, 38.49], [-3.99, 4.08, 37.26], [-0.83, 4.08, 36.55], [-4.0, 4.08, 35.29], [-0.83, 5.45, 35.38], [-5.24, 5.45, 35.32], [-2.75, 5.45, 35.31], [-0.83, 4.08, 34.12], [-3.99, 4.08, 33.37], [-0.83, 4.08, 32.32], [-4.0, 5.45, 32.04], [-1.99, 5.45, 31.99], [-5.99, 5.45, 32.02], [-3.99, 4.08, 30.9]], "relaxed_positions_A": [[-1.58, 0.91, 6.74], [-3.17, 1.83, 8.3], [-1.58, 0.91, 9.86], [-3.17, 1.83, 12.91], [-1.58, 0.91, 14.47], [-3.17, 1.83, 16.04], [-1.58, 0.91, 19.12], [-3.17, 1.83, 20.68], [-1.58, 0.91, 22.24], [-3.16, 5.48, 25.3], [-1.58, 4.57, 26.86], [-3.16, 5.48, 28.41], [-3.17, 3.66, 6.74], [-4.75, 4.57, 8.3], [-3.17, 3.66, 9.86], [-4.75, 4.57, 12.91], [-3.17, 3.66, 14.47], [-4.75, 4.57, 16.04], [-3.17, 3.66, 19.12], [-4.75, 4.57, 20.68], [-3.17, 3.66, 22.24], [-4.75, 2.74, 25.3], [-3.17, 1.82, 26.86], [-4.76, 2.74, 28.41], [-4.75, 0.91, 6.74], [-0.0, 1.83, 8.3], [-4.75, 0.91, 9.86], [-6.33, 1.83, 12.91], [-4.75, 0.91, 14.47], [-6.33, 1.83, 16.04], [-4.75, 0.91, 19.12], [-6.33, 1.83, 20.68], [-4.75, 0.91, 22.24], [-6.33, 5.48, 25.31], [-4.75, 4.57, 26.86], [-6.33, 5.48, 28.44], [-6.33, 3.66, 6.74], [-1.58, 4.57, 8.3], [-6.33, 3.66, 9.86], [-1.58, 4.57, 12.91], [0.0, 3.66, 14.47], [-1.58, 4.57, 16.04], [0.0, 3.66, 19.12], [-1.58, 4.57, 20.68], [0.0, 3.66, 22.24], [-1.58, 2.74, 25.31], [-6.33, 1.82, 26.86], [-1.58, 2.74, 28.44], [-0.83, 1.34, 49.31], [-3.99, 1.34, 47.89], [-0.83, 2.71, 48.2], [-5.16, 2.71, 48.19], [-2.82, 2.71, 48.18], [-0.82, 1.34, 46.84], [-4.0, 1.34, 46.08], [-0.83, 1.34, 44.94], [-3.99, 2.71, 44.83], [-2.07, 2.71, 44.88], [-5.92, 2.71, 44.88], [-3.99, 1.34, 43.65], [-0.83, 1.34, 42.94], [-3.99, 1.34, 41.71], [-0.83, 2.71, 41.71], [-5.22, 2.71, 41.71], [-2.77, 2.72, 41.71], [-0.83, 1.34, 40.48], [-3.99, 1.34, 39.77], [-0.83, 1.34, 38.54], [-3.99, 2.71, 38.54], [-2.05, 2.71, 38.54], [-5.93, 2.72, 38.54], [-3.99, 1.34, 37.31], [-0.83, 1.34, 36.6], [-3.99, 1.34, 35.31], [-0.83, 2.71, 35.42], [-5.24, 2.71, 35.37], [-2.75, 2.71, 35.37], [-0.83, 1.34, 34.16], [-3.99, 1.34, 33.42], [-0.83, 1.34, 32.34], [-3.99, 2.71, 32.07], [-2.01, 2.71, 32.09], [-5.99, 2.71, 32.06], [-4.0, 1.34, 30.96], [-0.83, 4.08, 49.31], [-3.99, 4.08, 47.89], [-0.83, 5.45, 48.2], [-5.16, 5.45, 48.19], [-2.82, 5.45, 48.18], [-0.82, 4.08, 46.84], [-4.0, 4.08, 46.08], [-0.83, 4.08, 44.94], [-3.99, 5.45, 44.83], [-2.07, 5.45, 44.88], [-5.92, 5.45, 44.88], [-3.99, 4.08, 43.65], [-0.83, 4.08, 42.94], [-3.99, 4.08, 41.71], [-0.83, 5.45, 41.71], [-5.22, 5.45, 41.71], [-2.77, 5.46, 41.71], [-0.83, 4.08, 40.48], [-3.99, 4.08, 39.77], [-0.83, 4.08, 38.54], [-3.99, 5.45, 38.54], [-2.05, 5.45, 38.54], [-5.93, 5.46, 38.54], [-3.99, 4.08, 37.31], [-0.83, 4.08, 36.6], [-3.99, 4.08, 35.31], [-0.83, 5.45, 35.42], [-5.24, 5.45, 35.37], [-2.75, 5.45, 35.37], [-0.83, 4.08, 34.16], [-3.99, 4.08, 33.42], [-0.83, 4.08, 32.34], [-4.0, 5.45, 32.07], [-2.0, 5.45, 32.06], [-5.98, 5.45, 32.09], [-3.99, 4.08, 30.96]], "largest_force_eV_per_A": 0.037}, "notes_on_the_results": {"warnings": ["In r²SCAN's narrower gaps the two crystals' bands overlap, so charge that passes between them may make the offsets too small.", "The interface has rearranged, moving an atom of S in WS₂ by 1.8 Å. The work includes that, and another search could end elsewhere."]}, "run_times": ["structure search with the learned potential PET-MAD and D3 (120 atoms): 277 s on 16 vCPUs (AMD EPYC).", "r²SCAN+rVV10 potentials and edges of a bulk crystal in our DFT code, 2 runs (6 atoms): 4 to 7 s each on 16 vCPUs (AMD EPYC).", "HSE06 band edges of a bulk crystal in our DFT code, 2 runs (6 atoms): 5 to 10 s each on 16 vCPUs (AMD EPYC).", "r²SCAN+rVV10 relaxation of a slab in our DFT code, 3 runs (48 to 120 atoms): 42 to 418 s each on 16 vCPUs (AMD EPYC).", "r²SCAN+rVV10 single point of a slab in our DFT code, 3 runs (48 to 120 atoms): 16 to 99 s each on 16 vCPUs (AMD EPYC)."]}